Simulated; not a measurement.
{"material": "amorphous Sr₃₉Si₃₂Al₂₉ oxide", "family": "silicate, aluminate and oxynitride glasses", "design": {"Al": 29, "Mg": 0, "Sr": 39, "La": 0, "Y": 0, "Sc": 0, "Ta": 0, "Ti": 0, "nitrogen": 0}, "nominal_atomic_percent": {"Sr": 15.82, "Si": 12.98, "Al": 11.77, "O": 59.43}, "method": "One small cell of this glass, which a learned potential quenched from the melt. r²SCAN in the DFT code relaxed the atoms without spin, in a cell whose volume the potential had set, and HSE06 was run on the result. A gap lies between a cell's highest filled and lowest empty levels at Γ, so tail and defect states count. The formation energy is from the elements' crystals and O₂ and N₂ molecules, with no correction. The quench is many orders of magnitude faster than any real melt's, and the glass has no hydrogen or pores, so a deposited film may be denser or lighter. This composition may crystallise or unmix when it is really melted.", "check_against_measurements": "None of these values has been checked against measurements.", "atoms_in_the_cell": {"Al": 10, "O": 50, "Si": 11, "Sr": 13}, "shows_crystalline_order": false, "formation_energy_ev_per_atom": -3.185, "r2scan_gap_ev": 3.855, "hse06_gap_ev": 4.903, "relaxation": {"converged": true, "steps": 7, "energy_change_ev": -0.081, "largest_force_left_ev_per_angstrom": 0.037}, "structure_from_the_learned_potential": {"cubic_cell_side_angstrom": 10.72, "positions_angstrom": {"Al": [[1.668, 8.629, 1.819], [1.33, 3.183, 4.307], [4.513, 3.27, 9.806], [5.876, 2.877, 3.795], [0.081, 6.243, 0.708], [2.419, 0.057, 3.691], [5.842, 5.975, 9.84], [5.209, 6.971, 6.646], [7.172, 0.566, 5.373], [8.938, 2.355, 3.665]], "O": [[4.04, 1.909, 0.126], [1.032, 3.376, 6.075], [0.128, 7.247, 9.976], [1.222, 9.546, 3.27], [4.998, 2.799, 2.282], [10.47, 3.234, 3.523], [2.788, 10.67, 7.202], [5.829, 6.315, 8.13], [1.41, 4.776, 8.309], [1.367, 2.426, 9.669], [4.847, 2.542, 8.229], [0.802, 4.73, 0.225], [1.806, 8.53, 6.1], [4.414, 8.53, 6.879], [2.343, 2.934, 1.99], [7.508, 3.475, 3.494], [8.346, 8.545, 7.07], [8.954, 8.868, 10.635], [3.196, 4.387, 9.995], [9.734, 3.95, 7.774], [7.364, 6.877, 10.138], [9.038, 7.764, 4.522], [0.624, 9.518, 0.695], [3.616, 10.01, 4.774], [5.947, 1.224, 4.317], [7.377, 8.183, 1.925], [1.106, 6.954, 1.948], [2.982, 8.549, 9.82], [3.443, 0.535, 2.309], [0.308, 9.583, 8.789], [3.921, 5.993, 5.97], [9.155, 6.422, 1.274], [5.843, 4.29, 10.315], [9.06, 3.096, 10.177], [7.457, 3.093, 8.004], [8.786, 1.151, 4.976], [4.859, 3.705, 4.976], [2.445, 4.669, 4.169], [6.62, 1.128, 9.582], [5.336, 9.372, 0.119], [6.713, 7.077, 5.631], [4.638, 6.75, 0.112], [0.002, 5.919, 6.513], [9.409, 1.266, 8.174], [4.797, 5.786, 3.432], [7.206, 9.598, 4.827], [3.409, 8.425, 1.686], [1.92, 1.511, 4.488], [6.416, 0.806, 6.962], [8.852, 1.336, 2.208]], "Si": [[8.99, 2.724, 8.624], [1.649, 3.992, 9.726], [3.993, 5.069, 4.64], [8.152, 7.575, 0.655], [10.563, 8.868, 10.121], [7.877, 8.278, 5.552], [0.387, 4.458, 7.05], [3.648, 2.049, 1.713], [4.142, 8.312, 0.176], [6.372, 1.891, 8.201], [3.169, 9.393, 6.249]], "Sr": [[5.401, 9.689, 2.763], [7.31, 6.041, 3.365], [0.749, 7.036, 4.55], [3.188, 5.362, 1.641], [8.37, 6.098, 7.787], [0.053, 2.403, 1.075], [3.93, 1.721, 6.068], [1.894, 7.24, 8.141], [2.509, 0.21, 9.586], [7.156, 2.489, 0.773], [0.053, 0.119, 6.733], [6.934, 9.566, 8.948], [9.275, 9.781, 2.866]]}}, "structure_relaxed_by_dft": {"cubic_cell_side_angstrom": 10.72, "positions_angstrom": {"Al": [[1.652, 8.643, 1.808], [1.302, 3.169, 4.339], [4.533, 3.271, 9.797], [5.893, 2.865, 3.793], [0.091, 6.241, 0.676], [2.408, 0.07, 3.683], [5.823, 5.983, 9.86], [5.196, 6.966, 6.643], [7.207, 0.573, 5.377], [8.947, 2.36, 3.655]], "O": [[4.081, 1.903, 0.119], [0.9, 3.317, 6.093], [0.123, 7.256, 9.951], [1.198, 9.573, 3.245], [5.001, 2.797, 2.293], [10.473, 3.251, 3.503], [2.804, 10.646, 7.192], [5.807, 6.362, 8.153], [1.446, 4.752, 8.27], [1.388, 2.421, 9.644], [4.858, 2.52, 8.225], [0.819, 4.737, 0.179], [1.841, 8.491, 6.047], [4.428, 8.537, 6.845], [2.345, 2.928, 1.948], [7.517, 3.485, 3.496], [8.261, 8.489, 7.097], [8.967, 8.873, 10.63], [3.218, 4.391, 9.989], [9.73, 4.003, 7.861], [7.352, 6.894, 10.163], [9.008, 7.731, 4.544], [0.662, 9.525, 0.636], [3.617, 10.024, 4.755], [5.979, 1.207, 4.304], [7.391, 8.192, 1.937], [1.095, 6.962, 1.94], [2.987, 8.503, 9.805], [3.441, 0.55, 2.311], [0.304, 9.585, 8.741], [3.923, 5.959, 5.989], [9.167, 6.437, 1.27], [5.86, 4.291, 10.317], [9.01, 3.101, 10.219], [7.446, 3.109, 8.007], [8.814, 1.172, 4.986], [4.876, 3.679, 4.979], [2.452, 4.615, 4.206], [6.653, 1.122, 9.569], [5.307, 9.384, 0.137], [6.672, 7.063, 5.587], [4.658, 6.754, 0.181], [0.001, 5.917, 6.516], [9.408, 1.318, 8.197], [4.776, 5.773, 3.444], [7.229, 9.599, 4.838], [3.391, 8.455, 1.689], [1.892, 1.499, 4.515], [6.437, 0.811, 6.958], [8.867, 1.333, 2.209]], "Si": [[8.964, 2.757, 8.653], [1.68, 3.982, 9.697], [4.0, 5.039, 4.661], [8.164, 7.587, 0.661], [10.571, 8.88, 10.078], [7.849, 8.256, 5.565], [0.356, 4.455, 7.073], [3.663, 2.057, 1.696], [4.129, 8.303, 0.191], [6.386, 1.889, 8.198], [3.175, 9.381, 6.221]], "Sr": [[5.38, 9.66, 2.789], [7.285, 6.034, 3.361], [0.697, 7.029, 4.546], [3.176, 5.337, 1.658], [8.353, 6.099, 7.843], [0.055, 2.405, 1.044], [3.985, 1.683, 6.058], [1.875, 7.232, 8.109], [2.573, 0.177, 9.593], [7.138, 2.449, 0.789], [0.143, 0.38, 6.735], [6.909, 9.56, 8.951], [9.26, 9.793, 2.903]]}}, "run_times": ["a learned potential's quench at 7 K/ps in LAMMPS, 4 melts to a run, 4 runs (397 to 404 atoms): 2,195 to 2,244 s each on 4 vCPUs (AMD EPYC).", "a learned potential's quench of 6 small cells in LAMMPS (81 atoms): 130 s on 4 vCPUs (AMD EPYC).", "r²SCAN relaxation, 6 runs (79 to 84 atoms): 24 to 47 s each on 16 vCPUs (AMD EPYC, Intel Xeon).", "r²SCAN single point, 6 runs (79 to 84 atoms): 6 to 15 s each on 16 vCPUs (AMD EPYC, Intel Xeon).", "HSE06 single point, 6 runs (79 to 84 atoms): 13 to 34 s each on 16 vCPUs (AMD EPYC, Intel Xeon)."]}